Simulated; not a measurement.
{"formula": "FrSnAs", "space_group": "P6_3mc", "property": "band gap", "method": {"name": "HSE06, without phonons or spin–orbit coupling, but for the values that name the coupling", "program": "dft", "known_error": "In our tests on 27 semiconductors to which it gave under 1 eV, HSE06 missed the measured gap by 0.2 eV on average."}, "notes": ["HSE06's band edges were sought on its k-mesh, at points where the ground state's bands lie at or near their edges, and where its own levels pointed to a narrower gap. So a place that symmetry doesn't fix is usually taken from those bands, and is only rough.", "The change that spin–orbit coupling makes to the gap is from HSE06 made self-consistent with it.", "In our tests on 16 gaps under 4 eV, HSE06 with the coupling was 0.2 eV narrower than measured on average, and it can be 1 eV narrower in an ionic crystal.", "Coordinates of k are in the reciprocal axes of the conventional cell.", "The remaining notes are on the crystal's structure and ground state.", "Nearly all the compounds of Fr from which the hull is built are copies of like elements' compounds, so a missing competing phase is likelier than usual."], "values": {"band_gap_eV": 0.48, "gap_type": "indirect", "valence_top_at": "near k = (0.05, 0.03, 0)", "conduction_bottom_at": "Γ", "least_direct_gap_eV": 0.58, "least_direct_gap_at": "Γ", "band_gap_with_spin_orbit_eV": 0.36, "least_direct_gap_with_spin_orbit_eV": 0.44}, "structure": {"cell": {"a": 4.216, "c": 14.17}, "sites": [["Fr", "2b", "1/3", "2/3", 0], ["Sn", "2a", 0, 0, 0.2238], ["As", "2b", "1/3", "2/3", 0.3141]], "relaxed_in": "r²SCAN+rVV10", "starting_structure": "a guess, made by putting other elements into another crystal's structure, with its cell estimated from like compounds, by learned potentials and a fit to DFT's volumes"}, "ground_state": {"method": "r²SCAN+rVV10", "program": "dft", "energy_above_hull_meV_per_atom": 12, "band_gap_eV": 0.42, "band_gap_with_spin_orbit_eV": 0.31, "magnetic_order": "none"}, "notes_on_the_results": {"notes": ["At their nearest, the two edges' k-points lie 0.12 Å⁻¹ apart."]}, "run_times": {"this_property": ["HSE06 single point with band energies, 2 runs (6 atoms): 18 s (32 k-points, bands at 3 k-points) and 44 s (98 k-points, bands at 6 k-points) on 16 vCPUs (Intel Xeon).", "HSE06+SOC single point with band energies (6 atoms, 32 k-points, bands at 3 k-points): 6.3 min on 32 vCPUs (Intel Xeon).", "Together these used 3.6 vCPU-hours."]}}